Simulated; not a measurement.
{"film": "amorphous In–Ga oxide (In:Ga = 1:1)", "defect": "one F in place of an O", "series": "F atoms in place of O in amorphous In–Ga oxide (In:Ga = 1:1), from site to site", "method": "Plane-wave PAW DFT in our DFT code, at the one k-point (¼, ¼, ¼) and at the film's own fixed lattice. r²SCAN found the structures, with the middle of a smooth cutoff at 330 eV in the searches and then at 540 eV. HSE06, DD-PBE0 and HISS are single points at those structures, at 510 eV. DD-PBE0 has 1/ε∞ = 0.275 of exact exchange, by the film's calculated ε∞, and HISS is a double range-separated hybrid. An even number of electrons was relaxed without spin, and then tested for a lower magnetic state in r²SCAN, but not in the hybrids. \"HSE06, relaxed\" is no single point, but has each structure converged again in HSE06. At each charge DFT relaxed starting structures about the site. Where a first round of those gave a form of the wanted sort, with an even number of electrons, a learned potential proposed more. The lowest form of that sort was taken, which needn't be the lowest in the cell. Where hops were searched, it then settled, step by step, into any lower minimum that it reaches with its charge kept, either over less than 0.2 eV or, if that minimum is no hop away, by a way no higher than its lowest hop. The film wasn't annealed about it. At +1 it's the ion F⁻ at the chosen O's site, or within 2.5 Å of it. At −1, r²SCAN searched for a form that traps two further electrons on metals, of which one lies within 4.2 Å of that site or of the ion. Where there is none, or the level (+1/−1) lies over the conduction edge, it's a shallow donor as far as this search shows, and any such trap is at most metastable. Its starts had the ion at or beside its site, so that form and level are for an ion that has had no time to diffuse away. Parting into a neutral vacancy and a distant ion is often lower, and is estimated apart, where both were calculated. That adds the vacancy's formation energy to that of the added ion that is its cell's lowest in r²SCAN, with no interaction or barrier. Charge 0 wasn't searched, since all three traps of one electron that we tested gave it to the band in a larger cell. A hop moves the defect by over 1.5 Å, or changes which anions are bonded to each other. It keeps its charge all the way, and in r²SCAN has a barrier back of at least 0.15 eV. Ways on which the charge leaves for a band weren't aimed at, and don't count. A move of under 2.5 Å counts only if the ion both loses a metal and gains one. Changing places with an O was hardly searched. A hop may only cross the void that it's in, and leaving that can take several times as much, so the lowest doesn't show how mobile it is. Its hops were aimed at places between the film's atoms. Most leave its own site vacant, though an O may move in. Those by way of a second vacancy, which may be far lower, weren't searched. A hop's barrier is r²SCAN's highest saddle over the start, with no zero-point energy or correction for images. Where it has several, those within 0.1 eV of that one were tested too, and some lower ones, as where its prefactor is large. Its rate adds the waiting time over any of them that lengthens the wait by a quarter or more in some method. An untested one may still be the slowest. A rate is along that one way, and counts no time in any minimum but the start. A hop's end may fall further. A single hop may be undone, so these aren't the activation energies of diffusion. Climbing-image nudged elastic bands (NEBs) ran towards the likeliest neighbouring minima. A saddle was sought at each hump, and any that converged was relaxed down both sides, until saddles, or NEBs with no hump, joined the two ends, or a few rounds had run. The lowest hops found are given, with each sort of end in turn. Rates are from harmonic transition-state theory with quantum modes and no thermal expansion, times Skodje and Truhlar's tunnelling factor for a parabolic barrier. A prefactor is one saddle's rate divided by exp(−barrier/kT), so it includes the zero-point energy, which the barrier leaves out. Every method's rate has r²SCAN's prefactor, in which any other mode within 15 cm⁻¹ of zero counts as 15. The modes are the whole cell's, at the lower cutoff. Structures and charges are r²SCAN's. A way that was still unjoined after a few rounds of NEBs was dropped, unless those put it under every joined hop, in which case more were run. In, Ga and Zn count as bonded to O, F or N within 2.65, 2.35 and 2.5 Å, and to Cl within 0.35 more. Two anions are bonded within 2.1 Å, or 2.3 with Cl. A metal's count of O leaves out an added O₂. Its bond to O is broken or made if it passes that length by 0.15 Å on both sides.", "film's_making": "The film is modelled by 8 cubic, periodic and stoichiometric cells of 180 atoms, with no surface and no hydrogen of their own. A learned potential cooled each from a melt, at 10 K/ps from 1,900 to 700 K, at no pressure. r²SCAN relaxed the cells to zero pressure, though a cube keeps a shear stress of about 1 GPa, and aged them: it put a vacancy (neutral, and +2) or a proton at each O, or a hydride beside each metal atom, relaxed, undid that and relaxed again, and kept any form that was over 0.04 eV lower with no O–O or metal–metal bond. A wider search can still find lower ones. A sputtered or ALD film isn't made so, and its structure may differ.", "known_errors": "At 14 sites of seven such defects in two compositions, r²SCAN's search was repeated with about twice the starts and paths. Two, of F and Cl in an O's place, found lower starts and hadn't ended. Of the others' 14 lowest barriers, eight stayed within 0.05 eV, and six fell, by 3 to 23%, so a lower hop is often missed. Converged again in cells four times as large, in r²SCAN at the lower cutoff, 13 barriers moved by 0.06 eV (root mean square; 4% of their mean), and one of them by about 20%. Another, which moves 26 atoms, didn't converge there. At the same structures, 94 r²SCAN barriers, none of them O₂'s, differed in VASP by 0.05 eV (root mean square; 4% of their mean), and the oxide ion's by 9%. Against the RPA at the same structures, 131 barriers of F, Cl, N₂ and the oxide ion differed by 8% in r²SCAN, 4% in HSE06, 5% in DD-PBE0 and 14% in HISS (root mean squares, over their mean of 1.3 eV). These defects' prefactors weren't tested, and nor was the harmonic approximation.", "lab_check": "We know of no measured barrier or rate that is surely this defect's, so these values are unchecked.", "cell": {"atoms": "In36 Ga36 O108", "side_Å": 13.2, "film's_density_g/cm³": 6.02}, "site": "cell 3, site 111 (InGa2), an O that was chosen at random, apart from its cell's others", "charges": [{"charge": "+1", "start": {"it_is": "a fluoride ion", "its_anions": [{"atom": "F", "its_metals_(and_how_many_O_each_has)": "Ga at 1.87 Å (3 O), In at 2.19 Å (5 O)", "Bader_charge_e": -0.79}]}, "search": "36 relaxations at neighbouring places, 18 NEBs and 19 saddles, some of which may be the same", "hops": [{"hop": "F moves to another place", "its_move_Å": 1.8, "its_metals": {"kept": "Ga", "lost": "In", "gained": "InGa"}, "from_its_site_at_the_start_and_the_end_Å": [0.2, 1.7], "an_O_ends_within_1_Å_of_where_it_was": false, "saddles_on_the_way": 1, "film's_change": {"furthest_move": "O by 2.01 Å", "move_over_0.5_Å": "2 O, 1 F, 2 In and 1 Ga", "bonds_broken": "4 In–O and 1 Ga–O", "bonds_made": "5 In–O"}, "saddle": {"its_unstable_mode_moves_most": "O", "its_anions": [{"atom": "F", "its_metals_(and_how_many_O_each_has)": "Ga at 1.89 Å (3 O), Ga at 2.04 Å (4 O), In at 2.51 Å (6 O)", "Bader_charge_e": -0.8}], "moving_O's_metals": "Ga at 1.76 Å (3 O), In at 2.04 Å (6 O), In at 2.58 Å (6 O)", "atoms_within_3.5_Å_of_the_moving_O_xyz": "O 0.00 0.00 0.00; Ga 0.24 -1.52 -0.86; In 0.58 1.47 1.28; O -1.64 1.25 1.37; In -1.19 -0.87 2.11; F 0.00 -2.57 0.70; O 2.07 -1.90 -0.95; Ga -2.90 0.67 0.11; O -2.72 -1.12 0.68; O 2.68 0.33 1.42; O -0.93 -1.99 -2.17; O 0.37 0.09 3.12; Ga 3.28 -0.74 0.03", "imaginary_wavenumber_cm⁻¹": 95}, "end": {"it_is": "a fluoride ion", "its_anions": [{"atom": "F", "its_metals_(and_how_many_O_each_has)": "Ga at 1.90 Å (3 O), Ga at 2.15 Å (4 O), In at 2.42 Å (5 O)", "Bader_charge_e": -0.8}]}, "end_over_the_start_eV": {"r²SCAN": 0.31, "HSE06": 0.26, "DD-PBE0": 0.22, "HISS": 0.12, "HSE06, relaxed": 0.25}, "barrier_eV": {"r²SCAN": 0.48, "HSE06": 0.41, "DD-PBE0": 0.39, "HISS": 0.29, "HSE06, relaxed": 0.41}, "barrier's_range_across_methods": {"eV": 0.19, "percent_of_their_mean": 49}, "zero-point_change_eV": 0.05, "rates": {"100 °C": {"prefactor_THz": 0.14, "log10_of_the_rate_per_second": {"r²SCAN": 4.7, "HSE06": 5.6, "DD-PBE0": 5.9, "HISS": 7.3, "HSE06, relaxed": 5.6}, "range_in_decades": 2.6}, "250 °C": {"prefactor_THz": 0.18, "log10_of_the_rate_per_second": {"r²SCAN": 6.6, "HSE06": 7.3, "DD-PBE0": 7.5, "HISS": 8.5, "HSE06, relaxed": 7.3}, "range_in_decades": 1.9}, "400 °C": {"prefactor_THz": 0.2, "log10_of_the_rate_per_second": {"r²SCAN": 7.7, "HSE06": 8.2, "DD-PBE0": 8.4, "HISS": 9.2, "HSE06, relaxed": 8.2}, "range_in_decades": 1.5}}}], "barriers_of_the_other_hops_that_were_found,_in_r²SCAN_at_the_lower_cutoff_eV": [1.91, 2.03, 2.69, 3.52, 3.61]}], "note_on_the_runs": "A run of rough relaxations has up to four, with the time of all and the steps of the longest.", "run_times": ["rough r²SCAN relaxations of a search, in our DFT code, 10 runs (180 atoms): 561 to 1,902 s each on 4 vCPUs (AMD EPYC, Intel Xeon).", "rough r²SCAN bands, with their saddles and descents, in our DFT code, 18 runs (180 atoms): 336 to 5,843 s each on 4 vCPUs (AMD EPYC, Intel Xeon).", "r²SCAN saddle search and single point, in our DFT code (180 atoms): 276 s on 8 vCPUs (AMD EPYC).", "single points in HSE06, DD-PBE0, HISS, with the search for lower states, in our DFT code, 2 runs (180 atoms): 1,414 to 1,516 s each on 16 vCPUs (Intel Xeon).", "HSE06 saddle search and single point, in our DFT code (180 atoms): 847 s on 16 vCPUs (AMD EPYC).", "r²SCAN relaxation and single point, in our DFT code (180 atoms): 263 s on 8 vCPUs (AMD EPYC).", "HSE06 relaxation and single point, in our DFT code (180 atoms): 438 s on 16 vCPUs (AMD EPYC).", "the whole cell's rough r²SCAN force constants, by finite differences, in our DFT code, 2 runs (180 atoms): 15,431 to 17,024 s each on 4 vCPUs (AMD EPYC)."]}